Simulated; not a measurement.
{"formula": "Tl2Se2O5", "space_group": "P1", "property": "Bader charges", "method": {"name": "r²SCAN, with Bader's analysis of the density", "program": "our DFT code", "known_error": "In our tests on over 100 crystals, our DFT code's and VASP's mean charges of an element differed by 0.01 e in the median, and by about 0.3 e at most, in perchlorates, where our DFT code's match a calculation with all the electrons."}, "notes": ["Sites are numbered by element in the order of the structure's list, and are given only where an element's atoms differ by 0.05 e or more.", "A Bader charge is not an oxidation state: in a salt it's usually smaller, and in an alloy it also counts how the atoms share the space.", "Our own script averages the atoms' charges, and gives any maximum of the density on a bond between two like atoms of a non-metal or metalloid to those atoms.", "The values leave out spin–orbit coupling.", "The remaining notes are on the crystal's structure and ground state.", "The gap in r²SCAN is typically 20 to 30% too narrow, by our tests."], "caution": "The crystal's structure or ground state is in some doubt; see the notes after the results.", "values": {"mean_charges_e": {"Tl": 0.8, "Se": 2.0, "O": -1.12}, "charges_of_unlike_sites_e": {"Tl1": 0.77, "Tl2": 0.82, "O1": -1.14, "O2": -1.07, "O3": -1.14, "O4": -1.13, "O5": -1.13}, "mean_basin_volumes_Å3": {"Tl": 32.8, "Se": 17.4, "O": 16.7}}, "structure": {"cell": {"a": 4.787, "b": 6.037, "c": 7.38, "alpha": 66.42, "beta": 71.58, "gamma": 89.73}, "sites": [["Tl", "1a", 0, 0, 0], ["Tl", "1a", 0.2962, 0.7392, 0.5947], ["Se", "1a", 0.4436, 0.3767, 0.1085], ["Se", "1a", 0.8621, 0.2933, 0.5042], ["O", "1a", 0.1475, 0.3911, 0.033], ["O", "1a", 0.2722, 0.3837, 0.3671], ["O", "1a", 0.4949, 0.0837, 0.1841], ["O", "1a", 0.8312, 0.9914, 0.5981], ["O", "1a", 0.8542, 0.3586, 0.7051]], "relaxed_in": "r²SCAN", "starting_structure": "a guess, made by putting other elements into another crystal's structure, and relaxing or resizing it with learned potentials"}, "ground_state": {"method": "r²SCAN", "program": "our DFT code", "energy_above_hull_meV_per_atom": 0, "magnetic_order": "none"}, "notes_on_the_results": {"notes": ["The remaining notes are on the crystal's structure and ground state.", "Learned potentials relaxed some other structures of this formula and put them higher, and DFT didn't calculate them, so one may still be lower."]}, "run_times": {"this_property": ["Our DFT code, r²SCAN single point with Bader charges (9 atoms, 210 k-points): 9 s on 16 vCPUs (AMD EPYC)."]}}